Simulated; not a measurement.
{"property": "wetting of a surface by a metal: the energies of its first pseudomorphic layers", "metal": "Ag", "substrate": "Mg(0001)", "series": ["Whole layers on Mg(0001), by the metal", "Whole layers of Ag, by the substrate"], "slab": "The slab was cut from the bulk crystal, and its lowest 2 atoms are held. Its cell has 8 atoms.", "method": "Plane-wave PAW DFT, with a dipole correction, a 15×15 k-mesh and 0.15 eV of Gaussian smearing, from which the energies are extrapolated to none. r²SCAN+rVV10 (cutoff 450 eV) chose the structures. PBEsol (420 eV), rev-vdW-DF2 (420 eV) and RPBE (420 eV) relaxed those again wherever they give a value, with no wider search. Each of these has its own lattice constant, with r²SCAN+rVV10's c/a. In the DFT code each final energy had a search for lower electronic states with collinear spins, which doesn't try every magnetic order. There is no spin–orbit, zero-point or thermal term, and no vibrations were calculated. The free atom is in each method's lowest state, which needn't be the real atom's.", "search": "Each layer has one atom in the face's smallest cell. It was relaxed from each deep hollow of the best stack so far. Each method then relaxed the best again from a shifted start with no symmetry, while the other places may be saddles. The buried layer began as the first, with its atom and the substrate's top one swapped. The face's smallest cell allows nothing with a longer period, such as a slightly denser or looser layer, a dislocation, a ripple, or an alloy or antiferromagnetic order within a layer, any of which could lie lower. The clean face is unreconstructed too, which favours wetting where the real one reconstructs.", "definitions": "A layer's energy is the best stack's with it less the best without it, for each atom, over the unstrained bulk metal. If the first is negative, a whole layer is lower than large islands on this bare surface, so the metal wets it in equilibrium. If it's positive, this pseudomorphic layer alone doesn't wet.", "known_errors": "This method missed our own mark against measurements. In r²SCAN+rVV10 the first layer's sign gave the observed growth in 29 of 35 pairs, and wrongly said 'wets' in 1 and 'does not wet' in 5, while guessing that metals alone are wetted gets 29. Most of the latter misses are cobalt's. Real growth needn't be in equilibrium, and no nitride or carbide was among those pairs. On twelve of their own faces, metals' layers, which should be zero, were within 0.04 eV of it (about 1% of their cohesive energies). The smallest cell can hold a layer that isn't stable. Growing a stack layer by layer can miss a lower one. ", "layers'_energies_over_the_bulk_metal_eV": {"layer 1": {"r²SCAN+rVV10": 0.24, "PBEsol": 0.14, "rev-vdW-DF2": 0.09, "RPBE": -0.08}, "layer 2": {"r²SCAN+rVV10": 0.14, "PBEsol": 0.16, "rev-vdW-DF2": 0.13, "RPBE": 0.08}, "layer 3": {"r²SCAN+rVV10": 0.12, "PBEsol": 0.13, "rev-vdW-DF2": 0.1, "RPBE": 0.06}}, "agreement_on_the_sign": {"layer 1": "the methods disagree", "layer 2": "all 4 methods agree", "layer 3": "all 4 methods agree"}, "first_layer's_change_of_the_surface_energy_J_per_m2": {"r²SCAN+rVV10": 0.44, "PBEsol": 0.26, "rev-vdW-DF2": 0.17, "RPBE": -0.14}, "first_layer's_binding_against_free_atoms_eV": {"r²SCAN+rVV10": 2.93, "PBEsol": 2.95, "rev-vdW-DF2": 2.68, "RPBE": 2.09}, "first_layer_buried_under_the_substrate's_top_layer_over_lying_on_it_eV": {"r²SCAN+rVV10": -0.3, "PBEsol": -0.32, "rev-vdW-DF2": -0.3, "RPBE": -0.14}, "free_atom's_unpaired_electrons": {"r²SCAN+rVV10": 1.0, "PBEsol": 1.0, "rev-vdW-DF2": 1.0, "RPBE": 1.0}, "bulk_metal_cohesive_energy_eV": {"r²SCAN+rVV10": 3.17, "PBEsol": 3.09, "rev-vdW-DF2": 2.77, "RPBE": 2.02}, "in_r²SCAN+rVV10": {"surface_cell_ang": [[3.177, 0.0], [1.588, 2.751]], "bulk_metal": "fcc, with a = 4.077 Å", "principal_strains_of_the_layers_percent": {"against its own fcc (111)": [10.2, 10.2]}, "clean_slab": {"work_function_eV": 3.81}, "with 1 layer": {"neighbours_beneath_from_the_first_layer_up": ["3 Mg at 2.80 Å, and straight above Mg at a depth of 4.68 Å"], "top_layer's_other_places_over_this_one_eV": {"3 Mg at 2.81 Å": 0.02}, "Hirshfeld_moments_from_the_first_layer_up_muB": [0.0], "top_layer's_d_band_centre_within_-10_to_8_eV_of_the_Fermi_level_eV": -4.58, "work_function_eV": 4.24, "atoms_ang": ["Mg 0.000 0.000 2.000", "Mg 3.177 1.834 4.570", "Mg 0.000 0.000 7.138", "Mg 3.177 1.834 9.700", "Mg 0.000 0.000 12.266", "Mg 3.177 1.834 14.833", "Mg 0.000 0.000 17.399", "Mg 3.177 1.834 19.962", "Ag 4.765 2.751 22.078"]}, "with 2 layers": {"neighbours_beneath_from_the_first_layer_up": ["3 Mg at 2.82 Å, and straight above Mg at a depth of 4.70 Å", "3 Ag at 2.82 Å"], "top_layer's_other_places_over_this_one_eV": {"3 Ag at 2.82 Å, and straight above Mg at a depth of 4.29 Å": 0.0}, "Hirshfeld_moments_from_the_first_layer_up_muB": [0.0, 0.0], "top_layer's_d_band_centre_within_-10_to_8_eV_of_the_Fermi_level_eV": -4.17, "work_function_eV": 4.22, "atoms_ang": ["Mg 0.000 0.000 2.000", "Mg 3.177 1.834 4.570", "Mg 0.000 -0.001 7.138", "Mg 3.177 1.832 9.701", "Mg 0.000 -0.002 12.264", "Mg 3.177 1.831 14.822", "Mg 0.000 -0.002 17.380", "Mg 3.177 1.832 19.940", "Ag 4.765 2.749 22.085", "Ag 6.354 3.666 24.226"]}, "with 3 layers": {"neighbours_beneath_from_the_first_layer_up": ["3 Mg at 2.83 Å, and straight above Mg at a depth of 4.71 Å", "3 Ag at 2.83 Å", "3 Ag at 2.80 Å, and straight above Mg at a depth of 6.44 Å"], "top_layer's_other_places_over_this_one_eV": {"3 Ag at 2.81 Å, and straight above Ag at a depth of 4.30 Å": 0.01}, "Hirshfeld_moments_from_the_first_layer_up_muB": [0.0, 0.0, 0.0], "top_layer's_d_band_centre_within_-10_to_8_eV_of_the_Fermi_level_eV": -4.22, "work_function_eV": 4.19, "atoms_ang": ["Mg 0.000 0.000 2.000", "Mg 3.177 1.834 4.570", "Mg 0.000 -0.003 7.131", "Mg 3.177 1.829 9.685", "Mg 0.000 -0.008 12.240", "Mg 3.177 1.826 14.795", "Mg 0.000 -0.005 17.346", "Mg 3.177 1.831 19.900", "Ag 4.765 2.748 22.058", "Ag 6.354 3.666 24.219", "Ag 7.942 4.583 26.336"]}, "with the buried layer": {"top_atoms_ang": ["Mg 3.177 1.834 14.826", "Mg 0.000 0.000 17.395", "Ag 3.177 1.834 19.566", "Mg 4.765 2.751 21.772"]}}, "run_times": ["r²SCAN+rVV10 relaxation of a bulk metal in the DFT code, 2 runs (1 to 2 atoms): 8 to 15 s each on 8 vCPUs (AMD EPYC).", "r²SCAN+rVV10 relaxation of a clean slab (8 atoms): 35 s on 16 vCPUs (AMD EPYC).", "r²SCAN+rVV10 relaxation of whole layers, with the search for lower states, in the DFT code, 8 runs (9 to 11 atoms): 58 to 139 s each on 8 vCPUs (AMD EPYC).", "r²SCAN+rVV10 relaxation of whole layers from a shifted start, with no symmetry, in the DFT code, 4 runs (9 to 11 atoms): 49 to 76 s each on 8 vCPUs (AMD EPYC).", "PBEsol relaxation of a bulk metal in the DFT code, 2 runs (1 to 2 atoms): 7 to 8 s each on 8 vCPUs (AMD EPYC).", "PBEsol relaxation of a clean slab (8 atoms): 5 s on 16 vCPUs (AMD EPYC).", "PBEsol relaxation of whole layers, with the search for lower states, in the DFT code, 4 runs (9 to 11 atoms): 27 to 63 s each on 8 vCPUs (AMD EPYC).", "PBEsol relaxation of whole layers from a shifted start, with no symmetry, in the DFT code, 4 runs (9 to 11 atoms): 28 to 39 s each on 8 vCPUs (AMD EPYC).", "rev-vdW-DF2 relaxation of a bulk metal in the DFT code, 2 runs (1 to 2 atoms): 6 to 13 s each on 8 vCPUs (AMD EPYC).", "rev-vdW-DF2 relaxation of a clean slab (8 atoms): 8 s on 16 vCPUs (AMD EPYC).", "rev-vdW-DF2 relaxation of whole layers, with the search for lower states, in the DFT code, 4 runs (9 to 11 atoms): 59 to 100 s each on 8 vCPUs (AMD EPYC).", "rev-vdW-DF2 relaxation of whole layers from a shifted start, with no symmetry, in the DFT code, 4 runs (9 to 11 atoms): 35 to 46 s each on 8 vCPUs (AMD EPYC).", "RPBE relaxation of a bulk metal in the DFT code, 2 runs (1 to 2 atoms): 7 to 8 s each on 8 vCPUs (AMD EPYC).", "RPBE relaxation of a clean slab (8 atoms): 5 s on 16 vCPUs (AMD EPYC).", "RPBE relaxation of whole layers, with the search for lower states, in the DFT code, 4 runs (9 to 11 atoms): 65 to 109 s each on 8 vCPUs (AMD EPYC).", "RPBE relaxation of whole layers from a shifted start, with no symmetry, in the DFT code, 4 runs (9 to 11 atoms): 29 to 54 s each on 8 vCPUs (AMD EPYC).", "r²SCAN+rVV10 single point of a clean slab, with the search for lower states, in the DFT code (8 atoms): 29 s on 16 vCPUs (AMD EPYC).", "r²SCAN+rVV10 states of a free atom in the DFT code (1 atoms): 28 s on 8 vCPUs (AMD EPYC).", "PBEsol single point of a clean slab, with the search for lower states, in the DFT code (8 atoms): 26 s on 16 vCPUs (AMD EPYC).", "PBEsol states of a free atom in the DFT code (1 atoms): 9 s on 8 vCPUs (AMD EPYC).", "rev-vdW-DF2 single point of a clean slab, with the search for lower states, in the DFT code (8 atoms): 26 s on 16 vCPUs (AMD EPYC).", "rev-vdW-DF2 states of a free atom in the DFT code (1 atoms): 23 s on 8 vCPUs (AMD EPYC).", "RPBE single point of a clean slab, with the search for lower states, in the DFT code (8 atoms): 23 s on 16 vCPUs (AMD EPYC).", "RPBE states of a free atom in the DFT code (1 atoms): 10 s on 8 vCPUs (AMD EPYC)."]}